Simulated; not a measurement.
{"series": "Ti in place of Pt at the dislocations of Pt", "what_changes": "the dislocation", "about": "These values are gathered from the members' own records, and the series may have further members that aren't given here. A pair of members is compared in the methods that have both. The methods disagree on it if two put it in opposite orders, each by more than any stated margin, and it's otherwise too close to tell if one is within that margin. Signs are counted likewise. A percentage is null where the mean size is within the margin. Agreement between methods doesn't show that they're right.", "quantities": [{"quantity": "the binding energy at the best place found, in eV (positive for attraction)", "methods_and_checks": ["Plane-wave PAW DFT, on periodic arrays of dislocations 1 to 4 nm apart. PBEsol relaxed the structures, or RPBE those of Fe, Co and Ni, and the other methods are single points. This kind of calculation narrowly missed its check against measurements. r²SCAN gave 9 of 13 bindings within a factor of 1.5 (median error 18%), while H in Al, N in Fe, O in Ta and Ag in Al were 36 to 70% too weak. Differences between like cases had 13 of 16 signs right, but a median error of 53%, where 50% was allowed. That covers only the hosts Al, Fe, Ni, Cu, Ag, Ta and W."], "members": [{"member": "1/2⟨110⟩ edge dislocation", "note": "Its record lists doubts.", "PBEsol": -0.05, "r²SCAN": -0.08, "RPBE": -0.05}, {"member": "1/2⟨110⟩ 60° dislocation", "note": "Its record lists doubts.", "PBEsol": -0.01, "r²SCAN": -0.03, "RPBE": -0.02}], "agreement": {"margin": 0.03, "all methods": {"on_each_member's_sign": {"agree": 1, "disagree": 0, "too_close_to_tell": 1}, "on_each_pair's_order": {"agree": 0, "disagree": 0, "too_close_to_tell": 1}}, "r²SCAN against PBEsol": {"on_each_member's_sign": {"agree": 1, "disagree": 0, "too_close_to_tell": 1}, "on_each_pair's_order": {"agree": 1, "disagree": 0}, "mean_difference": -0.025, "mean_absolute_difference_as_percent_of_the_mean_size": 83.3, "mean_absolute_difference_in_changes_between_members_as_percent_of_their_mean_size": 25.0}, "RPBE against PBEsol": {"on_each_member's_sign": {"agree": 1, "disagree": 0, "too_close_to_tell": 1}, "on_each_pair's_order": {"agree": 0, "disagree": 0, "too_close_to_tell": 1}, "mean_difference": -0.005, "mean_absolute_difference_as_percent_of_the_mean_size": 16.7, "mean_absolute_difference_in_changes_between_members_as_percent_of_their_mean_size": 25.0}}}]}